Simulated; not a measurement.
{"formula": "YMnSiN", "space_group": "P4/nmm", "property": "orbital make-up of the electronic states", "method": {"name": "r²SCAN, with Löwdin's projections of the states", "program": "our DFT code", "known_error": "In our tests on 61 crystals, our DFT code and VASP agreed within 0.05 eV on a centre and 1 point on a share nine times in ten, but another choice of orbitals often changes a share by 10 to 60% of itself, and typically moves a centre by 0.1 eV, or by 0.3 for an early metal's d and 0.7 for a metal's p."}, "notes": ["Our DFT code projects the states on free atoms' orbitals, made orthogonal by Löwdin's method, and our own script averages over energy, so counts and shares are approximate.", "A shell's centre is the mean energy of the middle 80% of its filled states, over all its element's atoms, and its marks are the means around their 10% and 90% points. Its count includes its share of the bonds, so a formally empty shell has one too.", "What a shell has below the lowest energy that is counted, as in the 2s bands of N, O and F, is left out, so its count can be short.", "Energies are from the Fermi level, and states are counted down to −12 eV. A shell may have gaps between its marks, so its centre is a mean and needn't be a level. Weight in a distant band can pull a mark far out, and the centre too.", "Densities of states are of both spins, and are converged to about 5%, except beside narrow peaks and in dips. Those at the Fermi level are averaged over about 0.1 eV, so beside a steep edge they take in its tail.", "The rest of the states lies in shells that aren't named, such as most elements' outer s, or in no orbital, as between the atoms. Most metals' empty p shells aren't projected on, so their neighbours' counts and shares take in part of that weight.", "The d shell of Y is wide enough to take in part of the neighbours' states, so its weight in the filled states and at the Fermi level can be too high.", "The remaining notes are on the crystal's structure and ground state.", "r²SCAN can give a metal moments that are too large, or that the real one lacks, and can choose the wrong order."], "caution": "The crystal's structure or ground state is in some doubt; see the notes after the results.", "structure": {"origin_choice": 2, "cell": {"a": 3.648, "c": 8.546}, "sites": [["Y", "2c", 0.25, 0.25, 0.3508], ["Mn", "2a", 0.75, 0.25, 0], ["Si", "2c", 0.25, 0.25, 0.8266], ["N", "2c", 0.25, 0.25, 0.6202]], "relaxed_in": "r²SCAN", "starting_structure": "a guess, made by putting other elements into a known structure and scaling its cell"}, "values": {"filled_shells": {"Y 4d": {"electrons_per_atom": 1.7, "centre_eV": -3.63, "lower_mark_eV": -7.1, "upper_mark_eV": -0.7}, "Mn 3d": {"electrons_per_atom": 5.9, "centre_eV": -2.1, "lower_mark_eV": -4.2, "upper_mark_eV": -0.6}, "Si 3p": {"electrons_per_atom": 2.6, "centre_eV": -3.78, "lower_mark_eV": -6.2, "upper_mark_eV": -1.0}, "N 2p": {"electrons_per_atom": 4.2, "centre_eV": -4.28, "lower_mark_eV": -6.4, "upper_mark_eV": -2.0}}, "states_at_the_fermi_level_per_eV_per_atom": 0.42, "mean_states_per_eV_per_atom_in_ranges_from_the_fermi_level": {"−1.5 to 0 eV": 0.53, "−0.3 to 0 eV": 0.46, "0 to 0.3 eV": 0.31, "0 to 1.5 eV": 0.31}, "shares_at_the_fermi_level_percent": {"Mn 3d": 56, "Y 4d": 16, "Si 3p": 14, "N 2p": 6, "the rest": 7}, "states_at_the_fermi_level_per_eV_per_atom_of_its_element": {"Y 4d": 0.27, "Mn 3d": 0.95, "Si 3p": 0.24, "N 2p": 0.11}}, "ground_state": {"method": "r²SCAN", "program": "our DFT code", "energy_above_hull_meV_per_atom": 103, "magnetic_order": "antiferromagnetic"}, "notes_on_the_results": {"notes": ["Within 1.5 eV of the Fermi level the density of states, per eV and atom and averaged over about 0.1 eV, is highest (0.71) at the lower end of that range. Within 1.5 eV of the Fermi level it is lowest (0.11) at +0.60 eV.", "The remaining notes are on the crystal's structure and ground state.", "In its magnetic order, a distortion shifts atoms by up to 0.05 Å, which is averaged out in the structure that is given."]}, "run_times": {"this_property": ["Our DFT code, r²SCAN single point with density of states (32 atoms, 112 k-points, 832-point k-mesh for the density of states, spin-polarised): 3.9 min on 16 vCPUs (AMD EPYC)."]}}